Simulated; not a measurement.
{"formula": "La2SnO2Se3", "space_group": "Pnma", "property": "Bader charges", "method": {"name": "r²SCAN, with Bader's analysis of the density", "program": "our DFT code", "known_error": "In our tests on over 100 crystals, our DFT code's and VASP's mean charges of an element differed by 0.01 e in the median, and by about 0.3 e at most, in perchlorates, where our DFT code's match a calculation with all the electrons."}, "notes": ["Sites are numbered by element in the order of the structure's list, and are given only where an element's atoms differ by 0.05 e or more.", "A Bader charge is not an oxidation state: in a salt it's usually smaller, and in an alloy it also counts how the atoms share the space.", "Our own script averages the atoms' charges, and gives any maximum of the density on a bond between two like atoms of a non-metal or metalloid to those atoms.", "The values leave out spin–orbit coupling.", "The remaining notes are on the crystal's structure and ground state.", "The gap in r²SCAN is typically 20 to 30% too narrow, by our tests.", "With spin–orbit coupling a gap in r²SCAN is usually too narrow, so it needn't be nearer the real one than the gap without."], "caution": "The crystal's structure or ground state is in some doubt; see the notes after the results.", "structure": {"cell": {"a": 6.013, "b": 19.98, "c": 5.984}, "sites": [["La", "8d", 0.2474, 0.0591, 0.0029], ["Sn", "4c", 0.3512, 0.25, 0.4269], ["O", "8d", 0.0009, 0.0006, 0.7486], ["Se", "4c", 0.2701, 0.25, 0.0023], ["Se", "8d", 0.2434, 0.1315, 0.5099]], "relaxed_in": "r²SCAN", "starting_structure": "a guess, made by putting other elements into another crystal's structure, and relaxing or resizing it with learned potentials"}, "values": {"mean_charges_e": {"La": 2.07, "Sn": 1.3, "O": -1.35, "Se": -0.91}, "charges_of_unlike_sites_e": {"Se1": -0.82, "Se2": -0.96}, "mean_basin_volumes_Å3": {"La": 19.9, "Sn": 18.5, "O": 13.4, "Se": 31.5}}, "ground_state": {"method": "r²SCAN", "program": "our DFT code", "energy_above_hull_meV_per_atom": 0, "magnetic_order": "none"}, "notes_on_the_results": {"notes": ["The remaining notes are on the crystal's structure and ground state.", "The ground state's band edges weren't searched for again with spin–orbit coupling, so its gap with that may be too wide."]}, "run_times": {"this_property": ["Our DFT code, r²SCAN single point with Bader charges (32 atoms, 48 k-points): 25 s on 16 vCPUs (AMD EPYC)."]}}